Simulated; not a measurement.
{"property": "how strain changes a point defect's energies", "host": "wurtzite BeO", "formula": "BeO", "defect": "a vacancy of O paired with an interstitial H", "symbol": "v_O–H_i", "method": "Plane-wave PAW DFT, in a supercell of 224 sites with one k-point away from Γ, Gaussian smearing of 0.01 eV and no symmetry, at 0 K and without vibrations, dispersion or spin–orbit coupling. Each charge starts from its own lowest site, structure and spin, which a search of many sites, rebonded shapes and random moves had found in r²SCAN and HSE06, without strain and with an older build. HSE06 relaxed the atoms to 0.005 eV/Å without strain, and to 0.01 at each strain of the series. DD-r²SCAN and r²SCAN each moved the atoms again, without strain. Each method has its own lattice and elastic constants, and its cutoff's middle is 510 eV in HSE06, 570 eV in DD-r²SCAN and 570 eV in r²SCAN. DD-r²SCAN is a dielectric-dependent global hybrid on r²SCAN, whose 33.8% of exact exchange is the inverse of r²SCAN's optical permittivity. G₀W₀ gives only the slope of the host's gap, on r²SCAN's orbitals and lattice and among 6×6×4 k-points. Each relaxed cell was searched for lower electronic states. A strained one starts from the unstrained structure and magnetic order, so another form may come lower under strain. Dipoles come from the stress less the perfect supercell's, averaged over the defect's own symmetry. Charged formation energies have Kumagai and Oba's correction, with r²SCAN's static permittivity and its slope in the strain. Their dipoles take the band edge's own slope, in place of the program's estimated offset.", "known_error": "Against measurements, and as a share of their mean size, HSE06 missed the volumes of 12 dopants in Si, Ge, GaAs and diamond by 20% on average, the pressure shifts of 16 levels in Si, Ge, GaAs and InP by 19%, and the traceless dipoles of 6 defects in Si and diamond by 26%, with every clear sign right. Most of those levels' shifts are largely the band's own. No other host was checked, and so no oxide or nitride.", "definitions": "Strain and stress are positive in tension. The conventional cell's a lies along x and its b in the plane of x and y, and tensors are listed as xx, yy, zz, yz, xz and xy. The elastic dipole is minus the formation energy's slope in the strain, with the atoms' chemical potentials fixed. The relaxation volume is that energy's slope in the pressure, where 1 Å³ is 6.24 meV/GPa. It's the crystal's change of volume at a fixed number of sites. An atom's listed neighbours are only its nearest, and may leave out bonds that are over about a tenth longer. So these volumes and the series leave out the new site that a vacancy's atom may take elsewhere, which its formation volume and enthalpy would include. A charged defect's values depend on where its electrons go, and have the Fermi level tied to the valence band's top unless they name the conduction band. Where a strain splits either edge, dipoles and slopes take its mean, while the series takes the highest valence state and the lowest conduction one. Under biaxial strain the crystal is a film on the named plane with a free face, and under uniaxial stress a bar along the named direction with free sides, both by linear elasticity. Slopes are for the printed orientation under each equivalent plane or direction. The series takes at each sign the one that lowers the energy most, as if the defect could turn. Each charge is oriented and turned by itself, so the difference of two charges' printed slopes needn't be a level's. The values hold only for the printed form and its copies under the host's symmetry. Any form on an unlike site or along an unlike bond (basal instead of along c, or the reverse) wasn't strained, though it can lie close in energy and have slopes of the other sign.", "notes": ["By the search it can also take the charge +1 and +3, at which it wasn't strained."], "host_crystal": {"space_group": "P6_3mc", "a_b_c_Å": {"HSE06": [2.684, 2.684, 4.357], "DD-r²SCAN": [2.669, 2.669, 4.333], "r²SCAN": [2.691, 2.691, 4.371]}, "volume_per_atom_Å3": {"HSE06": 6.8, "DD-r²SCAN": 6.68, "r²SCAN": 6.85}, "bulk_modulus_GPa": {"HSE06": 228, "DD-r²SCAN": 240, "r²SCAN": 225}, "elastic_constants_in_HSE06_GPa": {"C11": 464, "C12": 128, "C13": 91, "C33": 503, "C44": 150, "C66": 168}, "band_gap_eV": {"HSE06": 9.65, "DD-r²SCAN": 12.01, "r²SCAN": 8.56}, "gap_under_pressure_meV_per_GPa": {"HSE06": 50.0, "DD-r²SCAN": 50.8, "r²SCAN": 49.3, "G₀W₀": 54.0}, "dipole_to_add_per_unit_charge_for_the_conduction_band_in_HSE06_eV": [12.8, 12.8, 8.6, 0.0, 0.0, 0.0]}, "states": [{"charge": -1, "net_spin_μB": 0, "structure_in_HSE06": {"point_group_within_0.1_Å": "m", "in_words": "One H lies between the sites, with 2 Be at 1.36 Å and 1 Be at 1.57 Å. A site of O, which in the perfect crystal has 4 neighbours at a mean 1.64 Å, is empty, with 4 Be at 1.53 to 1.58 Å from its middle.", "nearest_atoms_Å": ["H 0.00 -0.70 0.48", "Be 1.17 -0.12 0.07", "Be -1.17 -0.12 0.07", "Be 0.00 2.19 -0.01", "Be 0.00 -2.22 0.08", "Be 0.00 0.74 -2.06"]}, "Bader_charges_and_volumes_in_HSE06": "H -1.02 e and 5.6 Å³; the perfect host's Be +1.75 e and 1.4 Å³; the perfect host's O -1.75 e and 12.2 Å³", "elastic_dipole_eV": {"HSE06": [7.7, 4.6, 2.4, 0.4, 0.0, 0.0], "DD-r²SCAN": [8.2, 5.0, 2.8, 0.4, 0.0, 0.0], "r²SCAN": [7.7, 4.8, 2.2, 0.4, 0.0, 0.0]}, "relaxation_volume_Å3": {"HSE06": 3.5, "DD-r²SCAN": 3.6, "r²SCAN": 3.5}, "relaxation_volume_with_the_Fermi_level_at_the_conduction_band_Å3": {"HSE06": -4.5, "DD-r²SCAN": -4.6, "r²SCAN": -4.4}, "slopes_of_the_formation_energy": {"meV_per_%_of_biaxial_strain": {"(0 0 1)": {"HSE06": -115, "DD-r²SCAN": -122, "r²SCAN": -117}}, "meV_per_%_of_strain_under_uniaxial_stress": {"[1 0 0]": {"HSE06": -62, "DD-r²SCAN": -66, "r²SCAN": -62}, "[1 1 0], [0 1 0]": {"HSE06": -34, "DD-r²SCAN": -36, "r²SCAN": -35}}}}, {"charge": -3, "net_spin_μB": 0, "structure_in_HSE06": {"point_group_within_0.1_Å": "1", "in_words": "One H lies between the sites, with 2 Be at 1.33 to 1.43 Å. One Be lies between the sites, with 1 H at 1.33 Å, 1 O at 1.79 Å and 4 Be at 1.89 to 2.04 Å. A site of Be, which in the perfect crystal has 4 neighbours at a mean 1.64 Å, is empty, with 1 O at 1.59 Å and 2 O at 1.98 to 2.10 Å from its middle. A site of O, which in the perfect crystal has 4 neighbours at a mean 1.64 Å, is empty, with 1 Be at 1.25 Å and 2 Be at 1.67 to 1.69 Å from its middle. The host's other largest moves are Be by 0.67 Å, Be by 0.59 Å, O by 0.46 Å and Be by 0.42 Å.", "nearest_atoms_Å": ["Be -0.17 -0.36 -0.21", "H 0.40 0.65 0.44", "Be -0.68 1.45 -0.05", "O 0.50 -2.01 -0.42", "Be -0.71 0.31 -2.05", "Be -2.13 -0.56 0.24", "Be -0.76 0.17 1.67", "O 2.20 0.34 -0.52", "O 0.56 -0.57 2.25", "Be 0.49 -0.51 3.93"]}, "elastic_dipole_eV": {"HSE06": [26.3, 18.5, 22.5, -3.4, -4.8, 3.9], "DD-r²SCAN": [27.3, 19.3, 23.7, -3.6, -5.1, 4.0], "r²SCAN": [26.2, 18.5, 21.4, -3.4, -4.8, 3.9]}, "relaxation_volume_Å3": {"HSE06": 15.8, "DD-r²SCAN": 15.6, "r²SCAN": 15.7}, "relaxation_volume_with_the_Fermi_level_at_the_conduction_band_Å3": {"HSE06": -8.2, "DD-r²SCAN": -8.8, "r²SCAN": -8.0}, "slopes_of_the_formation_energy": {"meV_per_%_of_biaxial_strain": {"(0 0 1)": {"HSE06": -367, "DD-r²SCAN": -382, "r²SCAN": -373}}, "meV_per_%_of_strain_under_uniaxial_stress": {"[1 0 0]": {"HSE06": -187, "DD-r²SCAN": -194, "r²SCAN": -189}, "[1 1 0]": {"HSE06": -155, "DD-r²SCAN": -162, "r²SCAN": -158}, "[0 1 0]": {"HSE06": -71, "DD-r²SCAN": -76, "r²SCAN": -74}}}}], "levels": [{"transition": "(-1/-3)", "above_the_valence_band_eV": {"HSE06": 8.41, "DD-r²SCAN": 9.83, "r²SCAN": 7.62}, "growth_of_its_distance_from_the_valence_band_meV_per_GPa": {"HSE06": 38, "DD-r²SCAN": 38, "r²SCAN": 38}, "growth_of_its_distance_from_the_conduction_band_meV_per_GPa": {"HSE06": 12, "DD-r²SCAN": 13, "r²SCAN": 11}}], "agreement_of_the_methods": "Each of the defect's volumes and slopes has 3 methods. Of the 13 that aren't close to zero, they agree on every sign, and their range is a median 4% of the largest size. They agree on the order of the charges' volumes.", "series_in_HSE06": {"hydrostatic_pressure": {"volume_change_%": [-1.5, 0.0, 1.5], "pressure_GPa": [3.52, 0.0, -3.31], "band_gap_eV": [9.822, 9.65, 9.482], "charge_-1": {"change_in_formation_energy_meV": [71, 0, -76], "mean_distance_from_H_to_its_2_nearest_Be_Å": [1.359, 1.365, 1.371], "mean_distance_from_an_empty_site_of_O_to_its_neighbours_Å": [1.536, 1.55, 1.564]}, "charge_-3": {"change_in_formation_energy_meV": [334, 0, -336], "mean_distance_from_H_to_its_2_nearest_Be_Å": [1.374, 1.379, 1.384], "mean_distance_from_an_empty_site_of_O_to_its_neighbours_less_any_that_has_left_its_site_Å": [1.527, 1.538, 1.549]}, "(-1/-3)_above_the_valence_band_eV": [8.54, 8.408, 8.278]}, "biaxial_strain_on_(0 0 1)": {"strain_%": [-2.0, -1.0, 0.0, 1.0, 2.0], "stress_GPa": [-12.24, -5.85, 0.0, 5.35, 10.21], "volume_change_per_unit_strain": 1.64, "band_gap_eV": [9.956, 9.838, 9.65, 9.426, 9.205], "rise_of_the_valence_top_beyond_its_mean_slope_meV": [127, 33, 0, -5, -15], "charge_-1": {"change_in_formation_energy_meV": [67, 73, 0, -119, -248], "mean_distance_from_H_to_its_2_nearest_Be_Å": [1.354, 1.36, 1.365, 1.371, 1.376], "mean_distance_from_an_empty_site_of_O_to_its_neighbours_Å": [1.522, 1.536, 1.55, 1.564, 1.578]}, "charge_-3": {"change_in_formation_energy_meV": [292, 249, 0, -358, -723], "mean_distance_from_H_to_its_2_nearest_Be_Å": [1.378, 1.378, 1.379, 1.381, 1.381], "mean_distance_from_an_empty_site_of_O_to_its_neighbours_less_any_that_has_left_its_site_Å": [1.517, 1.527, 1.538, 1.55, 1.562]}, "(-1/-3)_above_the_valence_band_eV": [8.521, 8.496, 8.408, 8.289, 8.171]}, "uniaxial_stress_along_[1 0 0]_unless_another_is_named": {"strain_%": [-1.0, 0.0, 1.0], "stress_GPa": [-4.33, 0.0, 4.08], "volume_change_per_unit_strain": 0.62, "band_gap_eV": [9.714, 9.65, 9.565], "rise_of_the_valence_top_beyond_its_mean_slope_meV": [18, 0, -1], "charge_-1": {"direction": ["[1 1 0]", null, "[1 0 0]"], "change_in_formation_energy_meV": [12, 0, -63], "mean_distance_from_H_to_its_2_nearest_Be_Å": [1.364, 1.365, 1.37], "mean_distance_from_an_empty_site_of_O_to_its_neighbours_Å": [1.544, 1.55, 1.554]}, "charge_-3": {"direction": ["[0 1 0]", null, "[1 0 0]"], "change_in_formation_energy_meV": [13, 0, -183], "mean_distance_from_H_to_its_2_nearest_Be_Å": [1.378, 1.379, 1.379], "mean_distance_from_an_empty_site_of_O_to_its_neighbours_less_any_that_has_left_its_site_Å": [1.536, 1.538, 1.539]}, "(-1/-3)_above_the_valence_band_eV": [8.409, 8.408, 8.348]}}, "run_times": ["HSE06 relaxation and search for lower states of the perfect supercell, in the DFT code (224 atoms): 24 s on one H200.", "HSE06 relaxation and search for lower states, in the DFT code, 2 runs (224 atoms): 1,546 to 2,111 s each on 8 vCPUs (AMD EPYC 9755).", "HSE06 relaxations and searches for lower states under strain of the perfect supercell, in the DFT code, 5 runs (224 atoms): 33 to 66 s each on one H200.", "HSE06 relaxations and searches for lower states under strain, in the DFT code, 2 runs (224 atoms): 7,480 to 12,927 s each on 8 vCPUs (AMD EPYC, Intel Xeon).", "DD-r²SCAN relaxation and search for lower states of the perfect supercell, in the DFT code (224 atoms): 37 s on one H200.", "DD-r²SCAN relaxation and search for lower states, in the DFT code, 2 runs (224 atoms): 37 to 40 s each on one H100.", "r²SCAN relaxation and search for lower states of the perfect supercell, in the DFT code (224 atoms): 176 s on 8 vCPUs (AMD EPYC).", "r²SCAN relaxation and search for lower states, in the DFT code, 2 runs (224 atoms): 85 to 149 s each on 8 vCPUs (AMD EPYC)."]}